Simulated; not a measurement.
{"formula": "ZnMn4Se8", "space_group": "F-43m", "property": "band gap", "method": {"name": "HSE06, without phonons or spin–orbit coupling", "program": "dft", "known_error": "In our tests HSE06 and r²SCAN disagreed on which magnets are half-metals, as on Co₂MnSi and Co₂FeSi, and we have no test of one spin's gap against measurement."}, "notes": ["HSE06 exaggerates a metal's splitting of the spins, and can make a half-metal of one that really has no such gap, or no moments.", "The calculation keeps the crystal's symmetry, so it could miss a gap that needs orbitals or charges to order, or atoms to pair.", "The remaining notes are on the crystal's structure and ground state.", "Without a U, r²SCAN can turn an insulating sulfide or selenide with moments into a metal, as r²SCAN did GaV₄S₈ in our tests, though most such metals had no gap in HSE06 either.", "r²SCAN can give a metal moments that are too large, or that the real one lacks, and can choose the wrong order."], "caution": "The crystal's structure or ground state is in some doubt; see the notes after the results.", "structure": {"cell": {"a": 10.438}, "sites": [["Zn", "4a", 0, 0, 0], ["Mn", "16e", 0.3809, 0.3809, 0.3809], ["Se", "16e", 0.1344, 0.1344, 0.1344], ["Se", "16e", 0.6201, 0.6201, 0.6201]], "relaxed_in": "r²SCAN", "starting_structure": "a guess, made by putting other elements into a known structure and scaling its cell"}, "values": {"band_gap_eV": 0.0, "gap_of_one_spin_eV": 1.86}, "ground_state": {"method": "r²SCAN", "program": "dft", "energy_above_hull_meV_per_atom": 22, "band_gap_eV": 0.0, "magnetic_order": "ferromagnetic"}, "notes_on_the_results": {"notes": ["It is a half-metal in HSE06: the minority spin has a gap of 1.86 eV, with the Fermi level about 0.5 eV above the gap's lower edge.", "In r²SCAN it is a half-metal too.", "The remaining notes are on the crystal's structure and ground state.", "The Mn ions lie on a symmetry axis and, by a rough count from the net moment, may have their d level partly filled, and no run started from a Jahn–Teller distortion that alternates from ion to ion. So r²SCAN could have missed a gap that needs such a distortion, or an order of the orbitals or charges."]}, "run_times": {"this_property": ["HSE06 single point with band energies (13 atoms, 4×4×4 k-mesh, bands at 2 k-points, spin-polarised): 78 s on 16 vCPUs (AMD EPYC).", "HSE06 single point with band energies (13 atoms, 4×4×4 k-mesh, bands at 2 k-points, spin-polarised): 58 s on 32 vCPUs (AMD EPYC).", "PBEsol+U single point, 2 runs (13 atoms, 2×2×2 k-mesh, spin-polarised): 5 to 6 s each on 4 vCPUs (Intel Xeon).", "PBEsol+U search for the lowest filling of the orbitals (13 atoms, 2×2×2 k-mesh, spin-polarised, light settings): 7 s on 4 vCPUs (Intel Xeon).", "Together these used 53 vCPU-minutes."]}}